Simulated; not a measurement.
{"formula": "SrMnPoO6", "space_group": "P312", "property": "altermagnetism and spin splitting", "method": {"name": "r²SCAN", "program": "dft", "known_error": "Its classing of a given order agreed with a second analysis for all 137 antiferromagnets in our tests, so it is as sure as the calculated order and structure."}, "notes": ["These values belong to the calculated collinear order, which may well not be the real one, and another order would have others.", "The values leave out spin–orbit coupling.", "The remaining notes are on the crystal's structure and ground state.", "Nearly all the compounds of Po from which the hull is built are copies of like elements' compounds, so a missing competing phase is likelier than usual.", "r²SCAN can choose the wrong magnetic order, or give one to a crystal that really has none."], "caution": "The crystal's structure or ground state is in some doubt; see the notes after the results.", "structure": {"cell": {"a": 5.222, "c": 5.413}, "sites": [["Sr", "1a", 0, 0, 0], ["Mn", "1d", "1/3", "2/3", 0.5], ["Po", "1f", "2/3", "1/3", 0.5], ["O", "6l", 0.0213, 0.3877, 0.7038]], "relaxed_in": "r²SCAN", "starting_structure": "a guess, made by putting other elements into another crystal's structure, with its cell estimated from like compounds, by learned potentials and a fit to DFT's volumes"}, "values": {"is_altermagnet": false, "largest_spin_moment_within_a_sphere_μB": 2.46}, "ground_state": {"method": "r²SCAN", "program": "dft", "energy_above_hull_meV_per_atom": 35, "magnetic_order": "antiferromagnetic"}, "notes_on_the_results": {"notes": ["In the calculated order, spins are opposed in 2/3 of the Mn–Mn pairs at 5.22 Å and in all at 5.41 Å. The real crystal's pattern can be another.", "It isn't an altermagnet, since a translation takes one spin's atoms to the other's, which makes the two spins' bands the same at every k-point. None of the orders that were searched is one.", "The remaining notes are on the crystal's structure and ground state.", "A non-collinear magnetic order, of which none was calculated, is likely to be lower.", "Without a U, the gap in r²SCAN of a compound with moments on an open d shell can be several times too narrow."]}}